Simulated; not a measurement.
{"formula": "B4TeO8", "space_group": "C2/c", "property": "lattice thermal conductivity", "of": {"temperature_K": 600}, "method": {"name": "the phonons' Boltzmann equation with three-phonon, four-phonon and isotope scattering, and wave-like tunnelling between branches, on forces from r²SCAN", "program": "The DFT code, phono3py 4.13 and FourPhonon 1.3, with our own scripts for the force constants", "known_error": "In our test of r²SCAN near 300 K on 44 crystals that are bonded in three dimensions, it lay typically 13% above single crystals' measured values and 50% above polycrystals', and one in ten was off by a factor of 2."}, "notes": ["The crystal is taken as perfectly ordered, and any mixing of its elements on one kind of site, as in a solid solution, would usually lower the conductivity, and greatly if their masses differ widely.", "The conductivity is a mean over directions, for the perfect lattice as it is at 0 K, whether or not that survives to this temperature.", "The force constants were fitted to the forces in 70 randomly displaced supercells, with Born charges found by perturbation theory with r²SCAN.", "The strongest bonds set the cubic forces' share, which says little of a loosely held atom.", "The carriers' medians are weighted by the heat that each mode carries, and that of the free path needn't be the product of the other two. These medians follow whichever modes still carry the heat, so more scattering can raise them.", "Branches are counted from the lowest at each wavevector.", "The phonons' mesh has 210 wavevectors, and a listed mode's share of the heat is that of all its equivalent wavevectors together. The modes nearest Γ also stand for the longer waves that the mesh misses, so their shares, and those of the lowest frequencies, depend on the mesh.", "Tunnelling between branches is in the conductivity, and is left out of the shares of the heat and of the medians.", "An element's sites are numbered in the order in which the structure lists them.", "Wavevectors q are in the reciprocal axes of the conventional cell.", "The values leave out spin–orbit coupling.", "The remaining notes are on the crystal's structure and ground state.", "The gap in r²SCAN is typically 20 to 30% too narrow, by our tests."], "structure": {"cell": {"a": 15.735, "b": 4.236, "c": 7.444, "beta": 114.77}, "sites": [["B", "8f", 0.1409, 0.1788, 0.492], ["B", "8f", 0.1958, 0.3037, 0.1996], ["Te", "4e", 0, 0.5466, 0.25], ["O", "8f", 0.0487, 0.2698, 0.4795], ["O", "8f", 0.1315, 0.3076, 0.2986], ["O", "8f", 0.1583, 0.1475, 0.0151], ["O", "8f", 0.2158, 0.3544, 0.6646]], "relaxed_in": "r²SCAN", "starting_structure": "a guess, made by putting other elements into another crystal's structure, and relaxing or resizing it with learned potentials"}, "values": {"conductivity_W_per_m_K": 5.1, "conductivity_by_axis_W_per_m_K": {"a": 4.8, "b": 4.8, "c": 5.5}, "principal_conductivities_W_per_m_K": [4.8, 4.8, 5.6], "isotopically_pure_conductivity_W_per_m_K": 5.1, "conductivity_in_100_nm_grains_W_per_m_K": 4.2, "conductivity_by_axis_within_one_100_nm_grain_W_per_m_K": {"a": 3.6, "b": 4.5, "c": 4.5}, "frequency_below_which_heat_is_carried_in_100_nm_grains_cm-1": {"50%": 184, "90%": 576}, "percent_of_heat_by_the_lowest_three_branches_in_100_nm_grains": 37, "lattice_thermal_diffusivity_mm2_per_s": 1.3, "isochoric_heat_capacity_MJ_per_m3_K": 3.85, "heat_carriers": {"median_free_path_nm": 6.2, "median_speed_km_per_s": 3.4, "median_lifetime_ps": 2.4, "percent_of_heat_capacity_that_carries_half_the_heat": 1.3}, "frequency_below_which_heat_is_carried_cm-1": {"50%": 107, "90%": 486}, "percent_of_heat_by_frequency_cm-1": {"0 to 100": 48, "100 to 200": 13, "200 to 300": 15, "300 to 400": 10, "400 to 500": 5, "500 to 600": 2, "600 to 700": 2, "700 to 800": 2, "over 800": 4}, "percent_of_heat_by_branch": {"1": 18, "2": 17, "3": 13, "4": 4, "5": 3, "6": 3, "7 to 78": 42}, "modes_that_carry_the_most_heat": [{"branch": 3, "at": "q = (1/3, 0, 0)", "equivalent_wavevectors": 2, "frequency_cm-1": 68, "speed_km_per_s": 8.2, "lifetime_ps": 12, "percent_of_heat": 4.6}, {"branch": 1, "at": "q = (1/3, 0, 0)", "equivalent_wavevectors": 2, "frequency_cm-1": 36, "speed_km_per_s": 4.5, "lifetime_ps": 32, "percent_of_heat": 3.7}, {"branch": 1, "at": "q = (0, 0, 1/5)", "equivalent_wavevectors": 2, "frequency_cm-1": 44, "speed_km_per_s": 4.5, "lifetime_ps": 25, "percent_of_heat": 3.5}, {"branch": 1, "at": "q = (1/3, 0, −1/5)", "equivalent_wavevectors": 2, "frequency_cm-1": 41, "speed_km_per_s": 3.9, "lifetime_ps": 32, "percent_of_heat": 3.4}, {"branch": 3, "at": "q = (0, 0, 1/5)", "equivalent_wavevectors": 2, "frequency_cm-1": 69, "speed_km_per_s": 6.4, "lifetime_ps": 11, "percent_of_heat": 3.2}, {"branch": 2, "at": "q = (1/3, 1/7, 0)", "equivalent_wavevectors": 4, "frequency_cm-1": 71, "speed_km_per_s": 4.6, "lifetime_ps": 9.2, "percent_of_heat": 2.8}, {"branch": 2, "at": "q = (1/3, 0, 0)", "equivalent_wavevectors": 2, "frequency_cm-1": 40, "speed_km_per_s": 4.8, "lifetime_ps": 20, "percent_of_heat": 2.7}, {"branch": 2, "at": "q = (0, 1/7, 0)", "equivalent_wavevectors": 2, "frequency_cm-1": 51, "speed_km_per_s": 4.4, "lifetime_ps": 12, "percent_of_heat": 2.3}], "heat_capacity_weighted_anharmonic_linewidth_percent_of_frequency": 2.4, "cubic_forces_at_classical_thermal_displacements_percent_of_harmonic": 14, "four_phonon_percent_of_heat_carrying_phonons_scattering": 9, "tunnelling_percent_of_conductivity": 18}, "ground_state": {"method": "r²SCAN", "program": "dft", "energy_above_hull_meV_per_atom": 11, "magnetic_order": "none"}, "notes_on_the_results": {"notes": ["The direction of the lowest principal value lies along a.", "The conductivity would be 11% higher without four-phonon scattering, and unchanged in the relaxation-time approximation.", "Our own correction for the longest sound waves, which phono3py's mesh samples poorly, gives 11% of the conductivity.", "The grains' walls are taken to scatter every phonon. The conductivity in grains includes 0.93 W/(m K) of tunnelling, which was calculated again with the walls' scattering added to the modes' widths. The values by axis within one grain include tunnelling.", "Tunnelling isn't calculated again for the mean values without four-phonon scattering and with one isotope of each element, but is held at 0.92 W/(m K).", "By the fitted force constants, the lowest optical mode at Γ is 88 cm⁻¹, with 52% of its kinetic energy on Te, 36% on O (12% on O1 and 11% on O3) and 11% on B; and the lowest mode of the waves that double the cell, at q = (1/2, 1/2, 0), is 66 cm⁻¹, moving the atoms mostly along c, with 95% of its kinetic energy on Te. A mode can be low because its atoms are heavy, so these shares needn't show which atom is held most loosely.", "A separate calculation of its harmonic spectrum, by frozen waves, found no imaginary mode at its own wavevectors."]}, "run_times": {"this_property": ["Drawing of randomly displaced supercells: 4 s on 4 vCPUs (AMD EPYC).", "r²SCAN single point, 74 runs: from 5 s (78 atoms, 2×2×2 k-mesh) to 22 s (130 atoms, 2×2×2 k-mesh) on 16 vCPUs (AMD EPYC), summing to 12 min.", "r²SCAN DFPT permittivity and Born charges with their ground state (26 atoms, 48 k-points, further k-points of its own for the field's response): 14 s on 16 vCPUs (AMD EPYC).", "phono3py and FourPhonon, phonon Boltzmann transport with three-phonon scattering and randomly sampled four-phonon processes, after a fit of force constants to given forces (26 atoms, 210 three-phonon q-points): 9.1 min on 16 vCPUs (AMD EPYC).", "Together these used 5.7 vCPU-hours."]}}